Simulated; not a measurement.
{"formula": "Cm4SiS3", "space_group": "I4/mmm", "property": "orbital make-up of the electronic states", "method": {"name": "r²SCAN, with Löwdin's projections of the states", "program": "our DFT code", "known_error": "In our tests on 61 crystals, our DFT code and VASP agreed within 0.05 eV on a centre and 1 point on a share nine times in ten, but another choice of orbitals often changes a share by 10 to 60% of itself, and typically moves a centre by 0.1 eV, or by 0.3 for an early metal's d and 0.7 for a metal's p."}, "notes": ["Our DFT code projects the states on free atoms' orbitals, made orthogonal by Löwdin's method, and our own script averages over energy, so counts and shares are approximate.", "A shell's centre is the mean energy of the middle 80% of its filled states, over all its element's atoms, and its marks are the means around their 10% and 90% points. Its count includes its share of the bonds, so a formally empty shell has one too.", "Energies are from the Fermi level, and states are counted down to −12 eV, or −17 for Cm 6d, Si 3p and S 3p. A shell may have gaps between its marks, so its centre is a mean and needn't be a level. Weight in a distant band can pull a mark far out, and the centre too.", "In reality the 5f states of Cm are much changed by spin–orbit coupling and by correlation, which are left out, so their figures are only a rough guide.", "Densities of states are of both spins, and are converged to about 5%, except beside narrow peaks and in dips. Those at the Fermi level are averaged over about 0.1 eV, so beside a steep edge they take in its tail.", "The rest of the states lies in shells that aren't named, such as most elements' outer s, or in no orbital, as between the atoms. Most metals' empty p shells aren't projected on, so their neighbours' counts and shares take in part of that weight.", "The d shell of Cm is wide enough to take in part of the neighbours' states, so its weight in the filled states and at the Fermi level can be too high.", "The remaining notes are on the crystal's structure and ground state.", "Nearly all the compounds of Cm from which the hull is built are copies of like elements' compounds, so a missing competing phase is likelier than usual.", "r²SCAN can choose the wrong magnetic order in a metal."], "caution": "The crystal's structure or ground state is in some doubt; see the notes after the results.", "values": {"filled_shells": {"Cm 6d": {"electrons_per_atom": 2.2, "centre_eV": null, "lower_mark_eV": null, "upper_mark_eV": -0.6}, "Cm 5f": {"electrons_per_atom": 7.1, "centre_eV": -3.84, "lower_mark_eV": -4.4, "upper_mark_eV": -3.4}, "Si 3p": {"electrons_per_atom": 2.9, "centre_eV": -1.93, "lower_mark_eV": -3.7, "upper_mark_eV": -1.0}, "S 3p": {"electrons_per_atom": 4.5, "centre_eV": -4.87, "lower_mark_eV": -5.9, "upper_mark_eV": -3.4}}, "states_at_the_fermi_level_per_eV_per_atom": 0.38, "mean_states_per_eV_per_atom_in_ranges_from_the_fermi_level": {"−1.5 to 0 eV": 0.32, "−0.3 to 0 eV": 0.36, "0 to 0.3 eV": 0.44, "0 to 1.5 eV": 1.89}, "shares_at_the_fermi_level_percent": {"Cm 6d": 60, "Cm 5f": 24, "Si 3p": 7, "S 3p": 4, "the rest": 5}, "states_at_the_fermi_level_per_eV_per_atom_of_its_element": {"Cm 6d": 0.45, "Cm 5f": 0.18, "Si 3p": 0.21, "S 3p": 0.044}}, "structure": {"cell": {"a": 5.717, "c": 11.474}, "sites": [["Cm", "4c", 0, 0.5, 0], ["Cm", "4e", 0, 0, 0.2486], ["Si", "2a", 0, 0, 0], ["S", "2b", 0, 0, 0.5], ["S", "4d", 0, 0.5, 0.25]], "relaxed_in": "r²SCAN", "starting_structure": "a guess, made by putting other elements into another crystal's structure, with its cell estimated from like compounds, by learned potentials and a fit to DFT's volumes"}, "ground_state": {"method": "r²SCAN", "program": "our DFT code", "energy_above_hull_meV_per_atom": 0, "magnetic_order": "antiferromagnetic"}, "notes_on_the_results": {"notes": ["Part of Cm 6d lies far down, among the s bands, which pull its lower mark down to −10.6 eV, and can pull its centre too, which comes out at −3.68 eV, so neither is given as a value.", "Within 1.5 eV of the Fermi level the density of states, per eV and atom and averaged over about 0.1 eV, is highest (5.00) at +1.35 eV. Within 1.5 eV of the Fermi level it is lowest (0.14) at −1.00 eV.", "The remaining notes are on the crystal's structure and ground state.", "In its magnetic order, a distortion strains the crystal by up to 0.6%, which is averaged out in the structure that is given."]}, "run_times": {"this_property": ["Our DFT code, r²SCAN single point with density of states (16 atoms, 180 k-points, 800-point k-mesh for the density of states, spin-polarised): 2.8 min on 16 vCPUs (Intel Xeon)."]}}